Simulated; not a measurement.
{"film": "amorphous In–Ga–Zn oxide (In:Ga:Zn = 2:1:3)", "defect": "one F in place of an O", "series": "F atoms in place of O in amorphous In–Ga–Zn oxide (In:Ga:Zn = 2:1:3), from site to site", "method": "Plane-wave PAW DFT in our DFT code, at the one k-point (¼, ¼, ¼) and at the film's own fixed lattice. r²SCAN found the structures, with the middle of a smooth cutoff at 330 eV in the searches and then at 540 eV. HSE06, DD-PBE0 and HISS are single points at those structures, at 510 eV. DD-PBE0 has 1/ε∞ = 0.26 of exact exchange, by the film's calculated ε∞, and HISS is a double range-separated hybrid. An even number of electrons was relaxed without spin, and then tested for a lower magnetic state in r²SCAN, but not in the hybrids. \"HSE06, relaxed\" is no single point, but has each structure converged again in HSE06. At each charge DFT relaxed starting structures about the site. Where a first round of those gave a form of the wanted sort, with an even number of electrons, a learned potential proposed more. The lowest form of that sort was taken, which needn't be the lowest in the cell. Where hops were searched, it then settled, step by step, into any lower minimum that it reaches with its charge kept, either over less than 0.2 eV or, if that minimum is no hop away, by a way no higher than its lowest hop. The film wasn't annealed about it. At +1 it's the ion F⁻ at the chosen O's site, or within 2.5 Å of it. At −1, r²SCAN searched for a form that traps two further electrons on metals, of which one lies within 4.2 Å of that site or of the ion. Where there is none, or the level (+1/−1) lies over the conduction edge, it's a shallow donor as far as this search shows, and any such trap is at most metastable. Its starts had the ion at or beside its site, so that form and level are for an ion that has had no time to diffuse away. Parting into a neutral vacancy and a distant ion is often lower, and is estimated apart, where both were calculated. That adds the vacancy's formation energy to that of the added ion that is its cell's lowest in r²SCAN, with no interaction or barrier. Charge 0 wasn't searched, since all three traps of one electron that we tested gave it to the band in a larger cell. A hop moves the defect by over 1.5 Å, or changes which anions are bonded to each other. It keeps its charge all the way, and in r²SCAN has a barrier back of at least 0.15 eV. Ways on which the charge leaves for a band weren't aimed at, and don't count. A move of under 2.5 Å counts only if the ion both loses a metal and gains one. Changing places with an O was hardly searched. A hop may only cross the void that it's in, and leaving that can take several times as much, so the lowest doesn't show how mobile it is. Its hops were aimed at places between the film's atoms. Most leave its own site vacant, though an O may move in. Those by way of a second vacancy, which may be far lower, weren't searched. A hop's barrier is r²SCAN's highest saddle over the start, with no zero-point energy or correction for images. Where it has several, those within 0.1 eV of that one were tested too, and some lower ones, as where its prefactor is large. Its rate adds the waiting time over any of them that lengthens the wait by a quarter or more in some method. An untested one may still be the slowest. A rate is along that one way, and counts no time in any minimum but the start. A hop's end may fall further. A single hop may be undone, so these aren't the activation energies of diffusion. Climbing-image nudged elastic bands (NEBs) ran towards the likeliest neighbouring minima. A saddle was sought at each hump, and any that converged was relaxed down both sides, until saddles, or NEBs with no hump, joined the two ends, or a few rounds had run. The lowest hops found are given, with each sort of end in turn. Rates are from harmonic transition-state theory with quantum modes and no thermal expansion, times Skodje and Truhlar's tunnelling factor for a parabolic barrier. A prefactor is one saddle's rate divided by exp(−barrier/kT), so it includes the zero-point energy, which the barrier leaves out. Every method's rate has r²SCAN's prefactor, in which any other mode within 15 cm⁻¹ of zero counts as 15. The modes are the whole cell's, at the lower cutoff. Structures and charges are r²SCAN's. A way that was still unjoined after a few rounds of NEBs was dropped, unless those put it under every joined hop, in which case more were run. In, Ga and Zn count as bonded to O, F or N within 2.65, 2.35 and 2.5 Å, and to Cl within 0.35 more. Two anions are bonded within 2.1 Å, or 2.3 with Cl. A metal's count of O leaves out an added O₂. Its bond to O is broken or made if it passes that length by 0.15 Å on both sides.", "film's_making": "The film is modelled by 7 cubic, periodic and stoichiometric cells of 162 atoms, with no surface and no hydrogen of their own. A learned potential cooled each from a melt, at 10 K/ps from 1,900 to 700 K, at no pressure. 3 more of this film's cells were dropped for beginning to crystallise. r²SCAN relaxed the cells to zero pressure, though a cube keeps a shear stress of about 1 GPa, and aged them: it put a vacancy (neutral, and +2) or a proton at each O, or a hydride beside each metal atom, relaxed, undid that and relaxed again, and kept any form that was over 0.04 eV lower with no O–O or metal–metal bond. A wider search can still find lower ones. A sputtered or ALD film isn't made so, and its structure may differ.", "known_errors": "At 14 sites of seven such defects in two compositions, r²SCAN's search was repeated with about twice the starts and paths. Two, of F and Cl in an O's place, found lower starts and hadn't ended. Of the others' 14 lowest barriers, eight stayed within 0.05 eV, and six fell, by 3 to 23%, so a lower hop is often missed. Converged again in cells four times as large, in r²SCAN at the lower cutoff, 13 barriers moved by 0.06 eV (root mean square; 4% of their mean), and one of them by about 20%. Another, which moves 26 atoms, didn't converge there. At the same structures, 94 r²SCAN barriers, none of them O₂'s, differed in VASP by 0.05 eV (root mean square; 4% of their mean), and the oxide ion's by 9%. Against the RPA at the same structures, 131 barriers of F, Cl, N₂ and the oxide ion differed by 8% in r²SCAN, 4% in HSE06, 5% in DD-PBE0 and 14% in HISS (root mean squares, over their mean of 1.3 eV). These defects' prefactors weren't tested, and nor was the harmonic approximation.", "lab_check": "We know of no measured barrier or rate that is surely this defect's, so these values are unchecked.", "cell": {"atoms": "In24 Ga12 Zn36 O90", "side_Å": 12.69, "film's_density_g/cm³": 6.06}, "site": "cell 3, site 135 (In4), an O that was chosen at random, apart from its cell's others", "charges": [{"charge": "+1", "start": {"it_is": "a fluoride ion", "its_anions": [{"atom": "F", "its_metals_(and_how_many_O_each_has)": "In at 2.21 Å (5 O), In at 2.27 Å (5 O), In at 2.40 Å (5 O)", "Bader_charge_e": -0.81}]}, "search": "18 relaxations at neighbouring places, 21 NEBs and 18 saddles, some of which may be the same", "hops": [{"hop": "F moves to another place", "its_move_Å": 3.7, "its_metals": {"kept": "In", "lost": "In2", "gained": "Zn4"}, "from_its_site_at_the_start_and_the_end_Å": [0.1, 3.7], "an_O_ends_within_1_Å_of_where_it_was": false, "saddles_on_the_way": 2, "film's_change": {"furthest_move": "F by 3.70 Å", "move_over_0.5_Å": "1 F, 1 O and 1 Zn", "bonds_broken": "1 Zn–O", "bonds_made": "1 In–O and 1 Zn–O"}, "saddle": {"its_unstable_mode_moves_most": "F", "its_anions": [{"atom": "F", "its_metals_(and_how_many_O_each_has)": "In at 2.06 Å (4 O), Zn at 2.16 Å (4 O)", "Bader_charge_e": -0.8}], "atoms_within_3.5_Å_of_the_moving_F_xyz": "F 0.00 0.00 0.00; In -0.63 0.64 1.85; Zn 0.03 -1.90 -1.01; O 1.56 -0.76 -1.73; O -1.52 2.06 0.48; In 1.09 1.29 -2.19; Zn -2.03 1.47 -1.34; Zn 2.83 -0.54 -0.19; O 0.99 -0.39 2.72; O -0.46 -2.82 0.74; Zn 0.96 -2.15 1.90; O -0.84 0.90 -2.85; O -1.65 -1.94 -1.92; O -1.87 -0.92 2.63; Zn -2.22 -2.30 1.23", "imaginary_wavenumber_cm⁻¹": 76}, "end": {"it_is": "a fluoride ion", "its_anions": [{"atom": "F", "its_metals_(and_how_many_O_each_has)": "In at 2.16 Å (5 O), Zn at 2.17 Å (4 O), Zn at 2.23 Å (4 O), Zn at 2.30 Å (4 O), Zn at 2.40 Å (4 O)", "Bader_charge_e": -0.81}]}, "end_over_the_start_eV": {"r²SCAN": 1.19, "HSE06": 1.28, "DD-PBE0": 1.29, "HISS": 1.48, "HSE06, relaxed": 1.27}, "barrier_eV": {"r²SCAN": 1.7, "HSE06": 1.68, "DD-PBE0": 1.69, "HISS": 1.79, "HSE06, relaxed": 1.69}, "barrier's_range_across_methods": {"eV": 0.12, "percent_of_their_mean": 7}, "zero-point_change_eV": -0.02, "rates": {"100 °C": {"prefactor_THz": 11.0, "log10_of_the_rate_per_second": {"r²SCAN": -9.9, "HSE06": -9.6, "DD-PBE0": -9.8, "HISS": -11.2, "HSE06, relaxed": -9.7}, "range_in_decades": 1.6}, "250 °C": {"prefactor_THz": 11.0, "log10_of_the_rate_per_second": {"r²SCAN": -3.3, "HSE06": -3.1, "DD-PBE0": -3.2, "HISS": -4.2, "HSE06, relaxed": -3.2}, "range_in_decades": 1.1}, "400 °C": {"prefactor_THz": 11.0, "log10_of_the_rate_per_second": {"r²SCAN": 0.3, "HSE06": 0.5, "DD-PBE0": 0.4, "HISS": -0.4, "HSE06, relaxed": 0.4}, "range_in_decades": 0.9}}}], "barriers_of_the_other_hops_that_were_found,_in_r²SCAN_at_the_lower_cutoff_eV": [1.77, 1.79, 1.95, 2.72, 3.19], "notes": ["r²SCAN's search also met a minimum 0.16 eV under the start, with the defect 3.0 Å away and 2 of the atoms moved by over 0.5 Å."]}], "note_on_the_runs": "A run of rough relaxations has up to four, with the time of all and the steps of the longest.", "run_times": ["rough r²SCAN relaxations of a search, in our DFT code, 5 runs (162 atoms): 300 to 1,564 s each on 4 vCPUs (AMD EPYC, Intel Xeon).", "rough r²SCAN bands, with their saddles and descents, in our DFT code, 21 runs (162 atoms): 202 to 5,901 s each on 4 vCPUs (AMD EPYC, AMD EPYC 9755, Intel Xeon).", "r²SCAN saddle search and single point, in our DFT code (162 atoms): 192 s on 8 vCPUs (AMD EPYC).", "single points in HSE06, DD-PBE0, HISS, with the search for lower states, in our DFT code, 2 runs (162 atoms): 38 to 39 s each on one H100.", "HSE06 saddle search and single point, in our DFT code (162 atoms): 28 s on one H100.", "r²SCAN relaxation and single point, in our DFT code (162 atoms): 174 s on 8 vCPUs (AMD EPYC).", "HSE06 relaxation and single point, in our DFT code (162 atoms): 22 s on one H100.", "the whole cell's rough r²SCAN force constants, by finite differences, in our DFT code, 2 runs (162 atoms): 183 to 187 s each on one H100."]}